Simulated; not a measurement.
{"formula": "Co5AuS8", "space_group": "F-43m", "property": "Bader charges", "method": {"name": "r²SCAN, with Bader's analysis of the density", "program": "our DFT code", "known_error": "In our tests on over 100 crystals, our DFT code's and VASP's mean charges of an element differed by 0.01 e in the median, and by about 0.3 e at most, in perchlorates, where our DFT code's match a calculation with all the electrons."}, "notes": ["Sites are numbered by element in the order of the structure's list, and are given only where an element's atoms differ by 0.05 e or more.", "A Bader charge is not an oxidation state: in a salt it's usually smaller, and in an alloy it also counts how the atoms share the space.", "Our own script averages the atoms' charges, and gives any maximum of the density on a bond between two like atoms of a non-metal or metalloid to those atoms.", "Electrons between the atoms, as in an electride, count as an atom's unless the density has a maximum there.", "The values leave out spin–orbit coupling.", "The remaining notes are on the crystal's structure and ground state.", "Without a U, r²SCAN can turn an insulating sulfide or selenide with moments into a metal, as r²SCAN did GaV₄S₈ in our tests, though most such metals had no gap in HSE06 either.", "r²SCAN can give a metal moments that are too large, or that the real one lacks, and can choose the wrong order."], "caution": "The crystal's structure or ground state is in some doubt; see the notes after the results.", "structure": {"cell": {"a": 9.559}, "sites": [["Au", "4a", 0, 0, 0], ["Co", "4c", 0.25, 0.25, 0.25], ["Co", "16e", 0.6257, 0.6257, 0.6257], ["S", "16e", 0.3865, 0.3865, 0.3865], ["S", "16e", 0.8572, 0.8572, 0.8572]], "relaxed_in": "r²SCAN", "starting_structure": "a guess, made by putting other elements into a known structure and scaling its cell"}, "values": {"mean_charges_e": {"Co": 0.8, "Au": 0.24, "S": -0.53}, "charges_of_unlike_sites_e": {"Co1": 0.87, "Co2": 0.79, "S1": -0.63, "S2": -0.43}, "mean_basin_volumes_Å3": {"Au": 21.9, "Co": 9.9, "S": 18.4}}, "ground_state": {"method": "r²SCAN", "program": "our DFT code", "energy_above_hull_meV_per_atom": 40, "magnetic_order": "ferromagnetic"}, "notes_on_the_results": {"notes": ["The remaining notes are on the crystal's structure and ground state.", "The Co ions lie on a symmetry axis and, by a rough count from the net moment, may have their d level partly filled. Uniform strains that split it led to no clearly lower state, but no run started from a Jahn–Teller distortion that alternates from ion to ion. So r²SCAN could have missed a gap that needs such a distortion, or an order of the orbitals or charges."]}, "run_times": {"this_property": ["Our DFT code, r²SCAN single point with Bader charges (14 atoms, 8×8×8 k-mesh, spin-polarised): 37 s on 16 vCPUs (AMD EPYC)."]}}